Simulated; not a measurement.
{"material": "Pm-3m ThRh₃(100) on C2/m As₂Te₃(100)", "family": "metals on semiconductors and insulators", "design": {"substrate": "As2Te3", "film": "ThRh3", "fit": 1}, "method": "One abrupt interface between two stoichiometric slabs in vacuum, at 0 K, with the film strained to the substrate. Indices are on the axes of each space group's standard setting. Each crystal was relaxed beforehand in r²SCAN+rVV10 in VASP. The learned potential PET-MAD ranked its faces and endings, and with D3 chose the arrangement, and but for magnetic metals and some other magnets set the film's thinning and inner displacements and each slab's far face, which DFT holds as they are. r²SCAN+rVV10 in our DFT code (PAW, 480 eV, dipole correction) relaxed up to 6 Å on each side of the interface, and the same atoms of each slab alone, for up to three pairs of endings. The values are those of the pair with the highest work of separation less the cost of its two cuts, which is the potential's less what the bare slabs gain in DFT. Band edges are those of the unstrained bulk crystals in HSE06, plus any spin–orbit shift from r²SCAN in VASP, lined up by the atoms' potentials in each slab's middle, and followed to the interface along any field there.", "check_against_measurements": {"summary": "The barriers were compared with published measurements on 249 pairs, whatever face was measured and with a pair's two barriers related by its measured gap, and were 0.45 eV off for electrons and 0.53 for holes (root mean square), with the largest misses on wide gaps. Their differences between two substrates under one metal beat predicting none, though for electrons only narrowly without the gaps of over 5 eV, but those between two metals on one substrate didn't: they were 0.44 eV off against 0.38, though 70% of those measured at 0.2 eV or more had the right sign. The works were compared with those of 62 pairs, mostly from liquid drops on ceramics or glass and then raised by 28% (the median by which the solid metals' calculated surface energies exceed their liquids' measured surface tensions), and were 0.76 J/m² too high on average, most of all on nitrides, SiC and diamond, and their differences were worse than predicting none (1.04 against 0.54 J/m²). The dipole is unchecked. Where two metals' barriers were calculated to differ by 0.65 eV or more, the measured difference was typically a third of that, so a ranking of metals is the calculation's, and may not hold in real contacts. The 25 electron barriers that were calculated at 0.6 eV or less, with 1.5 eV or more for holes, were 0.5 eV too low on average. About a fifth of the library was added after this comparison: most of its magnets, ordered alloys and semimetals, every crystal of over 24 atoms, and those with Pr, Nd or a noble gas. Eleven electron barriers with those metals, seven of them Cr's, were then 0.77 eV off, or 0.43 without Cr on BN, which was 2.2 eV too low. Three more were stopped unfinished.", "properties": {"electron barrier": {"bar": "missed, with an error in a change of substrate of 0.63 eV, against a bar of 0.40 and 1.31 for predicting no change", "least_change_taken_as_resolved": "0.65 eV"}, "hole barrier": {"bar": "missed, with an error in a change of substrate of 0.80 eV, against a bar of 0.40 and 1.71 for predicting no change", "least_change_taken_as_resolved": "0.8 eV"}}, "failed": {"a barrier's change between two metals on one substrate": "an error of 0.44 eV, against a bar of 0.40 and 0.38 for predicting no change", "work of separation": "an error in a change of 1.04 J/m², against a bar of 0.45 and 0.54 for predicting no change"}}, "known_limit": "Against measurements of liquid metals on crystals with a gap, this method's works of separation did worse than predicting no change. They are those of ideal, clean faces, and can be many times the measured ones, above all on diamond, SiC and nitrides. Our DFT code often warns that a k-mesh, which is shifted off Γ, lacks the crystal's symmetry. For 107 bulk crystals with that warning, the HSE06 gaps were within 0.1 eV of VASP's. Its effect on the slabs is untested.", "warnings": ["Spin–orbit coupling may close or invert As₂Te₃'s gap, which these edges don't allow for, so they may be out by a few tenths of an eV.", "Nothing tests how far the two crystals would react in time, or whether this interface could be grown. Other faces, endings or oxygen contents can give very different values."], "caution": "Some of these results are doubtful; see the notes after them.", "substrate": {"formula": "As2Te3", "space_group": "C2/m", "lattice_lengths_A": [14.653, 4.022, 10.022], "face": "(100)", "cells_in_the_ending": 1, "outer_planes_before_relaxing": "Te, AsTe at 1.3 Å, AsTe at 2.6 Å", "on_the_relaxed_bare_face": "each element's outermost atom lies at a depth of 0.0 Å for Te and 1.2 Å for As", "hse06_gap_eV": 0.67, "r2scan_rvv10_gap_without_spin_orbit_coupling_eV": 0.57, "spin_orbit_coupling_included": true, "bare_ionisation_energy_eV": 4.88, "bare_electron_affinity_eV": 4.22}, "film": {"formula": "ThRh3", "space_group": "Pm-3m", "lattice_lengths_A": [4.095, 4.095, 4.095], "face": "(100)", "cells_in_the_ending": 1, "outer_planes_before_relaxing": "Rh₂, ThRh at 2.0 Å", "on_the_relaxed_bare_face": "each element's outermost atom lies at a depth of 0.0 Å for Rh and 1.9 Å for Th", "note": "The lattice lengths are the unstrained crystal's, and the bare levels the strained film's.", "bare_work_function_eV": 4.84}, "fit": "5 cells of ThRh₃(100) on 2 of As₂Te₃(100), with [010] along [010], in 80.6 Å² and 140 atoms; the film is strained by −1.8% and −2.1% in the plane and +1.9% along its normal", "values": {"electron_barrier_eV": 0.25, "hole_barrier_eV": 0.42, "work_of_separation_J_per_m2": 3.22, "shortest_distance_across_A": 2.32, "interface_dipole_eV": 0.38}, "standard_errors": {}, "definitions": {"electron_barrier_eV": "The substrate's conduction edge less the Fermi level.", "hole_barrier_eV": "The Fermi level less the substrate's valence edge.", "work_of_separation_J_per_m2": "The energy to part the interface into two relaxed slabs, with the film still strained.", "shortest_distance_across_A": "The shortest distance between an atom of the substrate and one of the film.", "interface_dipole_eV": "How far joining raises the film's levels against the substrate's, from where a common vacuum level puts them."}, "search": ["the learned potential PET-MAD, with D3's dispersion, relaxed 32 placings of 2 pairs of endings, and has a work of separation of 3.51 J/m² for this one", "As₂Te₃ ends, before relaxing and in one cell of its face, in Te, AsTe at 1.3 Å, AsTe at 2.6 Å", "ThRh₃ ends, before relaxing and in one cell of its face, in Rh₂, ThRh at 2.0 Å"], "other_endings": [], "bonding": "shortest distance across 2.32 Å (Rh–As, the film's atom first); contacts within 1.17 times their covalent radii and 0.7 Å of both atoms' shortest: Rh–As 9.9 per nm² at 2.32–2.63 Å, Rh–Te 19.8 per nm² at 2.50–2.76 Å", "structure": {"cell_A": [[4.022, 0.0, 0.0], [0.0, 20.045, 0.0], [0.0, 0.0, 53.76]], "symbols": "Te As Te As Te Te As Te As Te Te As Te As Te Te As Te As Te Te As Te As Te Te As Te As Te Te As Te As Te Te As Te As Te Te As Te As Te Te As Te As Te Te As Te As Te Te As Te As Te Te As Te As Te Te As Te As Te Te As Te As Te Te As Te As Te Th Rh Rh Rh Th Rh Rh Rh Th Rh Rh Rh Th Rh Rh Rh Th Rh Rh Rh Th Rh Rh Rh Th Rh Rh Rh Th Rh Rh Rh Th Rh Rh Rh Th Rh Rh Rh Th Rh Rh Rh Th Rh Rh Rh Th Rh Rh Rh Th Rh Rh Rh Th Rh Rh Rh", "substrate_atoms": 80, "positions_from_the_learned_potential_A": [[2.01, 5.13, 6.64], [4.02, 6.5, 7.84], [4.01, 1.83, 8.05], [2.0, 3.48, 9.18], [2.0, 8.78, 9.48], [4.02, 5.36, 10.2], [4.01, 0.61, 10.51], [2.0, 2.27, 11.63], [2.01, 7.55, 11.81], [0.0, 8.96, 13.01], [4.02, 4.61, 14.0], [2.01, 6.02, 15.21], [2.01, 1.3, 15.39], [4.02, 2.95, 16.5], [4.02, 8.18, 16.77], [2.01, 4.8, 17.55], [2.01, 0.01, 17.82], [4.02, 1.66, 18.93], [4.02, 6.96, 19.11], [2.01, 8.37, 20.32], [2.01, 4.02, 21.31], [0.0, 5.43, 22.51], [4.02, 0.71, 22.69], [2.01, 2.36, 23.8], [2.01, 7.59, 24.07], [4.02, 4.21, 24.86], [0.0, 9.44, 25.13], [2.01, 1.07, 26.24], [2.01, 6.37, 26.41], [0.0, 7.78, 27.62], [4.02, 3.43, 28.61], [2.0, 4.46, 30.07], [2.01, 19.8, 29.65], [0.06, 1.17, 31.02], [3.95, 7.06, 31.47], [1.95, 2.95, 32.26], [1.96, 8.78, 31.88], [3.1, 1.08, 34.99], [3.11, 4.8, 35.18], [1.11, 7.35, 34.96], [2.01, 15.15, 6.64], [4.02, 16.53, 7.84], [4.01, 11.85, 8.05], [2.0, 13.51, 9.18], [2.0, 18.8, 9.48], [4.02, 15.39, 10.2], [4.01, 10.63, 10.51], [2.0, 12.29, 11.63], [2.01, 17.58, 11.81], [0.0, 18.98, 13.01], [4.02, 14.64, 14.0], [2.01, 16.04, 15.21], [2.01, 11.32, 15.39], [4.02, 12.97, 16.5], [4.02, 18.2, 16.77], [2.01, 14.82, 17.55], [2.01, 10.03, 17.82], [4.02, 11.68, 18.93], [4.02, 16.98, 19.11], [2.01, 18.39, 20.32], [2.01, 14.05, 21.31], [0.0, 15.45, 22.51], [4.02, 10.73, 22.69], [2.01, 12.38, 23.8], [2.01, 17.61, 24.07], [4.02, 14.23, 24.86], [0.0, 19.46, 25.13], [2.01, 11.09, 26.24], [2.01, 16.39, 26.41], [0.0, 17.8, 27.62], [4.02, 13.45, 28.61], [1.63, 15.22, 30.0], [2.01, 10.17, 29.64], [3.82, 11.97, 30.79], [3.98, 16.74, 31.61], [2.06, 13.67, 32.07], [1.18, 19.1, 32.02], [1.04, 11.12, 34.96], [0.99, 14.86, 35.19], [3.0, 17.46, 34.89], [3.07, 1.09, 47.12], [1.06, 19.13, 46.92], [3.07, 19.14, 45.01], [1.06, 1.09, 45.01], [3.07, 1.1, 42.93], [1.06, 19.14, 42.91], [3.07, 19.12, 40.84], [1.06, 1.09, 40.85], [3.08, 1.09, 38.89], [1.05, 19.12, 38.71], [3.06, 19.19, 36.7], [1.08, 1.09, 36.63], [3.07, 17.13, 47.12], [1.06, 15.12, 46.92], [3.07, 15.13, 45.01], [1.06, 17.13, 45.01], [3.07, 17.13, 42.93], [1.06, 15.13, 42.91], [3.06, 15.13, 40.83], [1.05, 17.13, 40.83], [3.05, 17.1, 38.79], [1.04, 15.14, 38.7], [3.01, 15.17, 36.45], [1.0, 17.11, 36.45], [3.07, 13.12, 47.12], [1.06, 11.11, 46.92], [3.07, 11.12, 45.01], [1.06, 13.12, 45.01], [3.07, 13.12, 42.93], [1.06, 11.12, 42.91], [3.07, 11.12, 40.87], [1.05, 13.13, 40.84], [3.06, 13.11, 38.77], [1.06, 11.1, 38.82], [3.06, 11.12, 36.63], [1.04, 13.06, 36.67], [3.07, 9.11, 47.12], [1.06, 7.1, 46.92], [3.07, 7.11, 45.01], [1.06, 9.11, 45.01], [3.07, 9.11, 42.93], [1.06, 7.11, 42.91], [3.07, 7.1, 40.84], [1.06, 9.09, 40.84], [3.08, 9.12, 38.77], [1.07, 7.09, 38.71], [3.11, 7.04, 36.52], [1.06, 9.18, 36.68], [3.07, 5.1, 47.12], [1.06, 3.09, 46.92], [3.07, 3.1, 45.01], [1.06, 5.1, 45.01], [3.07, 5.1, 42.93], [1.06, 3.1, 42.91], [3.07, 3.11, 40.83], [1.06, 5.09, 40.83], [3.08, 5.12, 38.81], [1.07, 3.11, 38.69], [3.09, 3.02, 36.68], [1.09, 5.06, 36.47]], "relaxed_positions_A": [[2.01, 5.13, 6.64], [4.02, 6.5, 7.84], [4.01, 1.83, 8.05], [2.0, 3.48, 9.18], [2.0, 8.78, 9.48], [4.02, 5.36, 10.2], [4.01, 0.61, 10.51], [2.0, 2.27, 11.63], [2.01, 7.55, 11.81], [0.0, 8.96, 13.01], [4.02, 4.61, 14.0], [2.01, 6.02, 15.21], [2.01, 1.3, 15.39], [4.02, 2.95, 16.5], [4.02, 8.18, 16.77], [2.01, 4.8, 17.55], [2.01, 0.01, 17.82], [4.02, 1.66, 18.93], [4.02, 6.96, 19.11], [2.01, 8.37, 20.32], [2.01, 4.02, 21.31], [0.0, 5.43, 22.51], [4.02, 0.71, 22.69], [2.01, 2.36, 23.8], [2.01, 7.59, 24.07], [4.02, 4.21, 24.86], [0.0, 9.44, 25.13], [2.01, 1.07, 26.24], [2.01, 6.37, 26.41], [0.0, 7.78, 27.62], [4.02, 3.43, 28.61], [2.01, 4.44, 30.1], [2.02, 19.81, 29.63], [0.1, 1.16, 31.01], [4.02, 7.02, 31.4], [1.97, 2.93, 32.25], [2.02, 8.74, 31.87], [3.09, 1.09, 35.06], [3.1, 4.86, 35.22], [1.1, 7.43, 34.97], [2.01, 15.15, 6.64], [4.02, 16.53, 7.84], [4.01, 11.85, 8.05], [2.0, 13.51, 9.18], [2.0, 18.8, 9.48], [4.02, 15.39, 10.2], [4.01, 10.63, 10.51], [2.0, 12.29, 11.63], [2.01, 17.58, 11.81], [0.0, 18.98, 13.01], [4.02, 14.64, 14.0], [2.01, 16.04, 15.21], [2.01, 11.32, 15.39], [4.02, 12.97, 16.5], [4.02, 18.2, 16.77], [2.01, 14.82, 17.55], [2.01, 10.03, 17.82], [4.02, 11.68, 18.93], [4.02, 16.98, 19.11], [2.01, 18.39, 20.32], [2.01, 14.05, 21.31], [0.0, 15.45, 22.51], [4.02, 10.73, 22.69], [2.01, 12.38, 23.8], [2.01, 17.61, 24.07], [4.02, 14.23, 24.86], [0.0, 19.46, 25.13], [2.01, 11.09, 26.24], [2.01, 16.39, 26.41], [0.0, 17.8, 27.62], [4.02, 13.45, 28.61], [1.65, 15.21, 29.97], [2.03, 10.16, 29.63], [3.81, 11.97, 30.78], [3.98, 16.74, 31.62], [2.03, 13.66, 32.05], [1.23, 19.06, 31.99], [1.05, 11.15, 34.96], [1.02, 14.83, 35.17], [3.03, 17.4, 34.95], [3.08, 1.1, 47.12], [1.07, 19.14, 46.92], [3.08, 19.15, 45.01], [1.07, 1.1, 45.0], [3.07, 1.11, 42.92], [1.06, 19.15, 42.9], [3.07, 19.13, 40.82], [1.07, 1.11, 40.85], [3.08, 1.12, 38.89], [1.06, 19.15, 38.67], [3.07, 19.19, 36.71], [1.08, 1.11, 36.62], [3.08, 17.14, 47.12], [1.07, 15.13, 46.92], [3.08, 15.14, 45.01], [1.07, 17.14, 45.0], [3.07, 17.14, 42.92], [1.06, 15.14, 42.9], [3.07, 15.15, 40.84], [1.06, 17.15, 40.81], [3.07, 17.1, 38.77], [1.05, 15.14, 38.7], [3.04, 15.12, 36.45], [1.02, 17.1, 36.49], [3.08, 13.13, 47.12], [1.07, 11.12, 46.92], [3.08, 11.13, 45.01], [1.07, 13.13, 45.0], [3.07, 13.13, 42.92], [1.06, 11.13, 42.9], [3.07, 11.13, 40.86], [1.06, 13.14, 40.85], [3.07, 13.13, 38.77], [1.06, 11.12, 38.81], [3.07, 11.14, 36.65], [1.05, 13.06, 36.69], [3.08, 9.12, 47.12], [1.07, 7.11, 46.92], [3.08, 7.12, 45.01], [1.07, 9.12, 45.0], [3.07, 9.12, 42.92], [1.06, 7.12, 42.9], [3.08, 7.11, 40.84], [1.07, 9.12, 40.85], [3.08, 9.13, 38.77], [1.07, 7.11, 38.7], [3.1, 7.12, 36.54], [1.07, 9.22, 36.72], [3.08, 5.11, 47.12], [1.07, 3.1, 46.92], [3.08, 3.11, 45.01], [1.07, 5.11, 45.0], [3.07, 5.12, 42.92], [1.06, 3.11, 42.9], [3.08, 3.12, 40.82], [1.07, 5.11, 40.83], [3.09, 5.15, 38.79], [1.07, 3.12, 38.66], [3.09, 3.06, 36.68], [1.09, 5.13, 36.49]], "largest_force_eV_per_A": 0.024}, "notes_on_the_results": {"warnings": ["The joined cell has rearranged, moving an atom of As in As₂Te₃ by 2.0 Å, and another search could end elsewhere.", "The crystals have begun to react or mix, and the values include that. These atoms have lost at least half of their shortest bonds to their own crystal, and are bonded to the other: 2 Te of As₂Te₃ (from As to Rh)."]}, "run_times": ["structure search with the learned potential PET-MAD and D3 (140 atoms): 452 s on 16 vCPUs (AMD EPYC).", "r²SCAN+rVV10 potentials and edges of a bulk crystal in our DFT code (10 atoms): 6 s on 16 vCPUs (AMD EPYC).", "HSE06 band edges of a bulk crystal in our DFT code (10 atoms): 19 s on 16 vCPUs (AMD EPYC).", "r²SCAN+rVV10 relaxation of a slab in our DFT code, 3 runs (60 to 140 atoms): 131 to 1,176 s each on 16 vCPUs (AMD EPYC, Intel Xeon).", "r²SCAN+rVV10 single point of a slab in our DFT code (140 atoms): 580 s on 60 vCPUs (Intel Xeon).", "r²SCAN+rVV10 single point of a slab in our DFT code, 2 runs (60 to 80 atoms): 100 to 192 s each on 16 vCPUs (Intel Xeon)."]}